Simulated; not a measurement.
{"formula": "Ba4CaCu3O9", "space_group": "Pm-3n", "property": "magnetic ground state among collinear orders", "method": {"name": "r²SCAN", "program": "dft", "known_error": "On oxides and halides that come out as metals without a U in our tests, it told rightly whether a magnet has a net moment or is an antiferromagnet in 25 of 44, and gave moments to 32 of 38 that have no magnetic order. Its competing phases and elements may have used any of our builds. Put on one zero, their energies agreed within 0.13 meV per atom in nine of ten, but about one magnetic run in fifty ended in another state."}, "caution": "Some of these results are doubtful; see the notes after them.", "structure": {"cell": {"a": 8.058}, "sites": [["Ba", "8e", 0.25, 0.25, 0.25], ["Ca", "2a", 0, 0, 0], ["Cu", "6b", 0, 0.5, 0.5], ["O", "6c", 0.25, 0, 0.5], ["O", "12f", 0.2785, 0, 0]], "relaxed_in": "r²SCAN", "starting_structure": "a guess, made by putting other elements into another crystal's structure, and relaxing or resizing it with learned potentials"}, "values": {"magnetic_order": "none", "kind_of_order_is_decided_in_this_method": true, "net_moment_μB_per_formula_unit": 0.0, "list_of_orders": [{"order": "parallel spins", "energy_meV_per_magnetic_atom": -2.7}, {"order": "no moments", "energy_meV_per_magnetic_atom": 0}]}, "ground_state": {"method": "r²SCAN", "program": "dft", "energy_above_hull_meV_per_atom": 15}, "notes_on_the_results": {"notes": ["By their coarse meshes of k-points, the list's energies can be several meV off.", "This is the lowest state found from eight collinear starts. The list's distances and energies, per Cu, are from rougher runs with fewer k-points, on the structure relaxed from parallel spins. With the two compared states relaxed and with the full k-points, the lowest of them loses its moments.", "By the formula's charges, there are holes on its Cu or its anions, which r²SCAN may spread too far. So the real crystal may have moments or a gap, as most other salts with such holes do in our calculations."]}}